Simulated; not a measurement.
{"title": "B dissolved in ScAl, between its sites and at its vacancies", "series": ["B in intermetallic compounds, at vacancies", "B in intermetallic compounds, between the sites", "Light impurities in ScAl, at Al vacancies", "Light impurities in ScAl, at Sc vacancies", "Light impurities in ScAl, between the sites"], "method": "Plane-wave PAW DFT in VASP 6.6.1, in a neutral periodic cell of the ideal crystal, of fixed size, with no spin–orbit coupling. The supercells have no spin, though PBEsol tested the guest's main structures for a moment. The learned potentials PET-OMat-S 1.0 and PET-MAD-S 1.6 proposed structures and shaped the optimiser's steps, and give none of the values. r²SCAN relaxed them with quicker settings: a coarse 2×2×2 k-mesh, a smearing of 0.2 eV, a cutoff of 400 eV, and softer PAW datasets, some with fewer semicore shells. Those also gave the guest's force constants, by central differences with the host held still. Its final energies are single points at 500 eV, with the recommended or harder datasets, on a 4×4×4 mesh in the coarse mesh's density (Harris's energy), extrapolated from a smearing of 0.1 eV to none. For those each structure was given any symmetry that it had within 0.1 Å, and stretched to those datasets' lattice, which was relaxed at 800 eV. r²SCAN+rVV10, PBEsol and RPBE gave single points at those structures on the coarse mesh, stretched to each one's own lattice (for r²SCAN+rVV10 only to first order, by the pressure), and take r²SCAN's correction for the mesh and its force constants. Each relaxed its own gases and elements.", "search": "Each potential relaxed the guest from starts all over the crystal and within 2.8 Å of each vacancy, and shook the lowest forms. Forms with a neighbour of another element in the vacancy, and the guest at that neighbour's site, were also sought. r²SCAN screened the unlike low ones by single points, and relaxed the likeliest. A lower form can be missed, and the guest meets no other defect or guest. Twenty random cases were searched again, harder and from another seed but with the same potentials. They gave no lower interstitial, and one trap that was 0.04 eV lower. ", "definitions": "A solution energy is that of putting one guest atom in the crystal, in the lowest form found, and is positive where that costs energy. It's static unless it has the zero-point energies, of the guest and the gas alone. At a vacancy the guest may take the empty site or lie beside it, and the removed atom joins its own pure element (face-centred cubic Al; hexagonal close-packed Sc), so those energies are lower in a crystal that is poor in that element, and the sites are not for one equilibrium. A binding energy is that gained when an interstitial guest meets a vacancy that is already there. A solubility is the guests per host atom in equilibrium with 1 bar of each named gas, for an ideal gas and guests that don't meet. Above about −2 it only says how far the guest's activity must fall for the solution to be dilute, and any compound that the guest forms with the host would cap it. Values at a temperature count the guest's own harmonic vibrations and its equivalent places, but not the host's vibrations, expansion, melting or changes of phase, which can be worth a decade or two. A relaxation volume is the defect's swelling of the crystal at a fixed shape: the rise in the cell's pressure times its volume, over the bulk modulus for an even scaling of the perfect crystal. A free crystal's can differ much where the crystal is anisotropic or its atoms shift under pressure, and a small one even in sign. The strain energy is roughly what the even swelling would release, and hasn't been taken off.", "known_errors": "We found no sound measurement for this sort of guest and host, so these values are unchecked. In tests, a still finer mesh moved solution and binding energies by up to 0.07 eV (6%) in eight cases, harder datasets at 600 eV by up to 0.04 eV (1%) in six, and a self-consistent density moved five solution energies by up to 0.03 eV (1%). Seventeen metals' vacancies were within 3% of a second program's. The fine mesh's own correction can be 0.6 eV (20 to 60%), so the other methods, which borrow it, aren't wholly independent. The cell's size wasn't tested. Relaxation volumes come from the coarse mesh, and were up to 12% off for five interstitials, and probably about 20% for copper's vacancy, though one doubtful test gave 50%.", "host": {"name": "ScAl", "structure": "CsCl type", "space_group": "Pm-3m (221)", "r²SCAN lattice constants, Å": [3.372, 3.372, 3.372], "r²SCAN bulk modulus, under a uniform stretch with no relaxation, GPa": 83, "supercell": "108 sites, about 14 Å or more from their images", "formation energy, eV per atom": {"r²SCAN": -0.48, "r²SCAN+rVV10": -0.49, "PBEsol": -0.46, "RPBE": -0.43}, "r²SCAN mean Bader charges, e": {"Sc": 1.28, "Al": -1.28}}, "forms": {"as an interstitial": {"solution energy, eV": {"from α-rhombohedral B": {"static": {"r²SCAN": 0.96, "r²SCAN+rVV10": 0.99, "PBEsol": 1.1, "RPBE": 0.87}}, "from B₂H₆, leaving H₂": {"static": {"r²SCAN": 1.08, "r²SCAN+rVV10": 1.02, "PBEsol": 1.15, "RPBE": 1.01}, "with zero-point energies": {"r²SCAN": 0.76, "r²SCAN+rVV10": 0.7, "PBEsol": 0.83, "RPBE": 0.7}}}, "agreement": "r²SCAN, r²SCAN+rVV10, PBEsol and RPBE put the static solution energy from α-rhombohedral B from 0.87 to 1.10 eV, a spread of 24% of r²SCAN's value.", "log₁₀ of the solubility in this form": {"under B₂H₆ and H₂": {"100 °C": {"r²SCAN": -6.7, "r²SCAN+rVV10": -5.9, "PBEsol": -7.8, "RPBE": -5.9}, "400 °C": {"r²SCAN": -1.4, "r²SCAN+rVV10": -0.9, "PBEsol": -2.0, "RPBE": -0.9}, "800 °C": {"r²SCAN": 1.2, "r²SCAN+rVV10": 1.5, "PBEsol": 0.8, "RPBE": 1.5}}}, "r²SCAN's lowest form": {"form": "The guest lies 1.69 Å from the nearest site, which is one of Al.", "guest's nearest atoms' distances, Å": {"Al": [2.0, 2.0], "Sc": [2.27, 2.27, 2.27, 2.27]}, "guest's Bader charge, e": -2.81, "guest's Bader volume, Å³": 19.0, "quanta of the guest's vibrations, meV": [64, 64, 101], "relaxation volume, Å³": 16.2, "strain energy of the fixed cell, eV": 0.03, "atoms around the guest (x y z from it, Å)": "Al 0.00 2.00 0.00; Al 0.00 -2.00 0.00; Sc -1.60 0.00 1.60; Sc 1.60 0.00 -1.60; Sc -1.60 0.00 -1.60; Sc 1.60 0.00 1.60; Al 0.00 -1.77 3.34; Al -3.34 -1.77 0.00"}}, "at the Al vacancy": {"lone vacancy's formation energy, eV": {"r²SCAN": 1.44, "r²SCAN+rVV10": 1.51, "PBEsol": 1.54, "RPBE": 1.26}, "solution energy, with the making of the vacancy, eV": {"from α-rhombohedral B": {"static": {"r²SCAN": 1.74, "r²SCAN+rVV10": 1.72, "PBEsol": 1.67, "RPBE": 1.69}}, "from B₂H₆, leaving H₂": {"static": {"r²SCAN": 1.86, "r²SCAN+rVV10": 1.76, "PBEsol": 1.73, "RPBE": 1.83}, "with zero-point energies": {"r²SCAN": 1.47, "r²SCAN+rVV10": 1.36, "PBEsol": 1.34, "RPBE": 1.44}}}, "binding energy, eV": {"static": {"r²SCAN": 0.67, "r²SCAN+rVV10": 0.77, "PBEsol": 0.97, "RPBE": 0.45}, "with zero-point energies": {"r²SCAN": 0.74, "r²SCAN+rVV10": 0.84, "PBEsol": 1.04, "RPBE": 0.52}}, "agreement": "r²SCAN, r²SCAN+rVV10, PBEsol and RPBE put the static binding energy from 0.45 to 0.97 eV, a spread of 78% of r²SCAN's value.", "log₁₀ of the vacancies per host atom that would trap half of the guests": {"100 °C": {"r²SCAN": -10.3, "r²SCAN+rVV10": -11.7, "PBEsol": -14.3, "RPBE": -7.3}, "400 °C": {"r²SCAN": -6.1, "r²SCAN+rVV10": -6.9, "PBEsol": -8.3, "RPBE": -4.4}, "800 °C": {"r²SCAN": -4.2, "r²SCAN+rVV10": -4.7, "PBEsol": -5.6, "RPBE": -3.1}}, "in r²SCAN": {"form": "The guest is on a site of Al, 0.0 Å from its centre.", "guest's nearest atoms' distances, Å": {"Sc": [2.74, 2.74, 2.74, 2.74, 2.74, 2.74, 2.74, 2.74], "Al": [3.47, 3.47, 3.47, 3.47, 3.47, 3.47]}, "guest's Bader charge, e": -1.86, "guest's Bader volume, Å³": 21.6, "quanta of the guest's vibrations, meV": [30, 30, 30], "relaxation volume, Å³": -11.2, "strain energy of the fixed cell, eV": 0.02, "atoms around the guest (x y z from it, Å)": "Sc 1.58 -1.58 -1.58; Sc -1.58 1.58 -1.58; Sc 1.58 1.58 1.58; Sc -1.58 -1.58 -1.58; Sc 1.58 -1.58 1.58; Sc -1.58 1.58 1.58; Sc -1.58 -1.58 1.58; Sc 1.58 1.58 -1.58; Al 0.00 -3.47 0.00; Al 0.00 0.00 3.47; Al -3.47 0.00 0.00; Al 0.00 0.00 -3.47; Al 3.47 0.00 0.00; Al 0.00 3.47 0.00"}}, "at the Sc vacancy": {"lone vacancy's formation energy, eV": {"r²SCAN": 1.27, "r²SCAN+rVV10": 1.33, "PBEsol": 1.32, "RPBE": 1.06}, "solution energy, with the making of the vacancy, eV": {"from α-rhombohedral B": {"static": {"r²SCAN": 2.66, "r²SCAN+rVV10": 2.71, "PBEsol": 2.64, "RPBE": 2.39}}, "from B₂H₆, leaving H₂": {"static": {"r²SCAN": 2.79, "r²SCAN+rVV10": 2.75, "PBEsol": 2.69, "RPBE": 2.52}, "with zero-point energies": {"r²SCAN": 2.41, "r²SCAN+rVV10": 2.37, "PBEsol": 2.32, "RPBE": 2.16}}}, "binding energy, eV": {"static": {"r²SCAN": -0.44, "r²SCAN+rVV10": -0.39, "PBEsol": -0.22, "RPBE": -0.45}, "with zero-point energies": {"r²SCAN": -0.38, "r²SCAN+rVV10": -0.34, "PBEsol": -0.17, "RPBE": -0.4}}, "agreement": "r²SCAN, r²SCAN+rVV10, PBEsol and RPBE put the static binding energy from -0.45 to -0.22 eV, a spread of 52% of r²SCAN's value.", "note": "The guest is hardly bound, or repelled, at the places tried near that vacancy, and one further off may bind it more.", "in r²SCAN": {"form": "The guest lies 1.3 Å from the nearest site, which is one of Sc. Site with no atom of its own within 0.7 Å: Sc (1.3 Å from the guest).", "guest's nearest atoms' distances, Å": {"Al": [2.16, 2.4, 2.4, 2.4], "Sc": [2.69, 2.69, 2.69]}, "guest's Bader charge, e": -2.41, "guest's Bader volume, Å³": 21.6, "quanta of the guest's vibrations, meV": [36, 36, 53], "relaxation volume, Å³": -6.7, "strain energy of the fixed cell, eV": 0.01, "atoms around the guest (x y z from it, Å)": "Al -1.25 1.25 -1.25; Al -0.59 0.59 2.25; Al -0.59 -2.25 -0.59; Al 2.25 0.59 -0.59; Sc -2.53 -0.64 0.64; Sc 0.64 2.53 0.64; Sc 0.64 -0.64 -2.53; Al -0.68 -2.23 2.23; Al 2.23 0.68 2.23; Al 2.23 -2.23 -0.68"}}}, "run_times": ["a perfect crystal, relaxed in r²SCAN in VASP, 5 runs (1 to 12 atoms): 33 to 417 s each on 32 vCPUs (AMD EPYC, Intel Xeon).", "a perfect crystal, relaxed in PBEsol in VASP, 4 runs (1 to 12 atoms): 27 to 209 s each on 32 vCPUs (AMD EPYC, Intel Xeon).", "a perfect crystal, relaxed in RPBE in VASP, 4 runs (1 to 12 atoms): 27 to 324 s each on 32 vCPUs (AMD EPYC).", "a perfect crystal, relaxed in r²SCAN+rVV10 in VASP, 4 runs (1 to 12 atoms): 52 to 400 s each on 32 vCPUs (AMD EPYC, Intel Xeon).", "a reference gas, relaxed in r²SCAN in VASP, with its vibrations, 2 runs (2 to 8 atoms): 197 to 926 s each on 16 vCPUs (AMD EPYC).", "a reference gas, relaxed in PBEsol in VASP, with its vibrations, 2 runs (2 to 8 atoms): 195 to 347 s each on 16 vCPUs (AMD EPYC).", "a reference gas, relaxed in RPBE in VASP, with its vibrations, 2 runs (2 to 8 atoms): 90 to 338 s each on 16 vCPUs (AMD EPYC).", "a reference gas, relaxed in r²SCAN+rVV10 in VASP, with its vibrations, 2 runs (2 to 8 atoms): 550 to 2,376 s each on 16 vCPUs (AMD EPYC).", "single points in r²SCAN and r²SCAN+rVV10 in VASP, with Bader charges by critic2, and r²SCAN's levels on the fine mesh, 7 runs (107 to 109 atoms): 2,805 to 10,466 s each on 32 vCPUs (AMD EPYC, Intel Xeon).", "a PBEsol single point in VASP, on the coarse mesh, 7 runs (107 to 109 atoms): 745 to 1,370 s each on 16 vCPUs (AMD EPYC, Intel Xeon).", "a RPBE single point in VASP, on the coarse mesh, 7 runs (107 to 109 atoms): 857 to 1,137 s each on 16 vCPUs (AMD EPYC, Intel Xeon).", "a search for forms and paths with the learned potential PET-OMat-S 1.0, which only proposes structures (109 atoms): 456 s on 8 vCPUs (AMD EPYC).", "a search for forms and paths with the learned potential PET-MAD-S 1.6, which only proposes structures (109 atoms): 823 s on 8 vCPUs (AMD EPYC).", "the choice of the next runs, with any further paths from the learned potential PET-OMat-S 1.0, 9 runs: 2 to 90 s each on 4 vCPUs (AMD EPYC, Intel Xeon).", "a r²SCAN single point in VASP, to screen a proposed structure, 19 runs (107 to 109 atoms): 648 to 4,928 s each on 16 vCPUs (AMD EPYC, Intel Xeon).", "a r²SCAN relaxation in VASP, with the guest's force constants, 7 runs (108 to 109 atoms): 2,570 to 9,787 s each on 32 vCPUs (AMD EPYC, Intel Xeon).", "a r²SCAN search for a saddle in VASP, with the guest's force constants and a descent to its ends, 6 runs (109 atoms): 1,739 to 8,591 s each on 32 vCPUs (AMD EPYC, Intel Xeon).", "a r²SCAN search for a saddle in VASP, from an elastic band, with the guest's force constants and a descent to its ends (109 atoms): 42,137 s on 32 vCPUs (AMD EPYC).", "PBEsol single points in VASP, with and without spin, 4 runs (108 to 109 atoms): 2,172 to 2,823 s each on 16 vCPUs (AMD EPYC).", "a search for single sites' forms with the learned potential PET-MAD-S 1.6, which only proposes structures, 2 runs (107 atoms): 160 to 167 s each on 4 vCPUs (AMD EPYC).", "a search for single sites' forms with the learned potential PET-OMat-S 1.0, which only proposes structures, 2 runs (107 atoms): 100 to 107 s each on 4 vCPUs (AMD EPYC).", "a r²SCAN relaxation in VASP, 2 runs (107 atoms): 1,188 to 1,536 s each on 32 vCPUs (AMD EPYC, Intel Xeon).", "a search for the guest's forms at a vacancy with the learned potential PET-OMat-S 1.0, which only proposes structures, 4 runs (108 atoms): 90 to 203 s each on 8 vCPUs (AMD EPYC, Intel Xeon).", "a search for the guest's forms at a vacancy with the learned potential PET-MAD-S 1.6, which only proposes structures, 2 runs (108 atoms): 135 to 148 s each on 8 vCPUs (Intel Xeon)."]}